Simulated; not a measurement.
{"formula": "TaMn4Pt15", "space_group": "P4/mmm", "property": "orbital make-up of the electronic states", "method": {"name": "r²SCAN, with Löwdin's projections of the states", "program": "our DFT code", "known_error": "In our tests on 61 crystals, our DFT code and VASP agreed within 0.05 eV on a centre and 1 point on a share nine times in ten, but another choice of orbitals often changes a share by 10 to 60% of itself, and typically moves a centre by 0.1 eV, or by 0.3 for an early metal's d and 0.7 for a metal's p."}, "notes": ["Our DFT code projects the states on free atoms' orbitals, made orthogonal by Löwdin's method, and our own script averages over energy, so counts and shares are approximate.", "A shell's centre is the mean energy of the middle 80% of its filled states, over all its element's atoms, and its marks are the means around their 10% and 90% points. Its count includes its share of the bonds, so a formally empty shell has one too.", "Energies are from the Fermi level, and states are counted down to −12 eV, or −17 for Ta 5d. A shell may have gaps between its marks, so its centre is a mean and needn't be a level. Weight in a distant band can pull a mark far out, and the centre too.", "Densities of states are of both spins, and are converged to about 5%, except beside narrow peaks and in dips. Those at the Fermi level are averaged over about 0.1 eV, so beside a steep edge they take in its tail.", "The rest of the states lies in shells that aren't named, such as most elements' outer s, or in no orbital, as between the atoms. Most metals' empty p shells aren't projected on, so their neighbours' counts and shares take in part of that weight.", "These states are calculated without spin–orbit coupling, which would split Pt 5d and Ta 5d.", "The remaining notes are on the crystal's structure and ground state.", "r²SCAN can give a metal moments that are too large, or that the real one lacks, and can choose the wrong order."], "caution": "The crystal's structure or ground state is in some doubt; see the notes after the results.", "values": {"filled_shells": {"Ta 5d": {"electrons_per_atom": 3.8, "centre_eV": -4.15, "lower_mark_eV": -6.9, "upper_mark_eV": -1.1}, "Mn 3d": {"electrons_per_atom": 5.5, "centre_eV": -2.88, "lower_mark_eV": -5.2, "upper_mark_eV": -0.9}, "Pt 5d": {"electrons_per_atom": 9.0, "centre_eV": -3.56, "lower_mark_eV": -6.1, "upper_mark_eV": -1.0}}, "states_at_the_fermi_level_per_eV_per_atom": 0.64, "mean_states_per_eV_per_atom_in_ranges_from_the_fermi_level": {"−1.5 to 0 eV": 0.97, "−0.3 to 0 eV": 0.71, "0 to 0.3 eV": 0.54, "0 to 1.5 eV": 0.35}, "shares_at_the_fermi_level_percent": {"Pt 5d": 82, "Mn 3d": 5, "Ta 5d": 3, "the rest": 11}, "states_at_the_fermi_level_per_eV_per_atom_of_its_element": {"Ta 5d": 0.33, "Mn 3d": 0.16, "Pt 5d": 0.7}}, "structure": {"cell": {"a": 3.927, "c": 19.586}, "sites": [["Ta", "1a", 0, 0, 0], ["Mn", "2g", 0, 0, 0.2042], ["Mn", "2g", 0, 0, 0.4008], ["Pt", "1c", 0.5, 0.5, 0], ["Pt", "2e", 0, 0.5, 0.5], ["Pt", "2h", 0.5, 0.5, 0.2007], ["Pt", "2h", 0.5, 0.5, 0.4007], ["Pt", "4i", 0, 0.5, 0.0994], ["Pt", "4i", 0, 0.5, 0.3014]], "relaxed_in": "r²SCAN", "starting_structure": "a guess, made by putting other elements into another crystal's structure, and relaxing or resizing it with learned potentials"}, "ground_state": {"method": "r²SCAN", "program": "our DFT code", "energy_above_hull_meV_per_atom": 8, "magnetic_order": "ferromagnetic", "kind_of_order_is_decided_in_this_method": false}, "notes_on_the_results": {"notes": ["Within 1.5 eV of the Fermi level the density of states, per eV and atom and averaged over about 0.1 eV, is highest (1.36) at −0.85 eV. Within 1.5 eV of the Fermi level it is lowest (0.22) at +0.75 eV.", "The remaining notes are on the crystal's structure and ground state.", "The magnetic order is undecided, since the lowest states are too close to rank with confidence."]}, "run_times": {"this_property": ["Our DFT code, r²SCAN single point with density of states (20 atoms, 243 k-points, 1,156-point k-mesh for the density of states, spin-polarised): 3.9 min on 16 vCPUs (Intel Xeon)."]}}